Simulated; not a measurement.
{"material": "P4/mmm TaRu(111) on P4mm PbTiO₃(100)", "family": "metals on semiconductors and insulators", "design": {"substrate": "PbTiO3", "film": "TaRu", "fit": 1}, "method": "One abrupt interface between two stoichiometric slabs in vacuum, at 0 K, with the film strained to the substrate. Indices are on the axes of each space group's standard setting. Each crystal was relaxed beforehand in r²SCAN+rVV10 in VASP. The learned potential PET-MAD ranked its faces and endings, and with D3 chose the arrangement, and but for magnetic metals and some other magnets set the film's thinning and inner displacements and each slab's far face, which DFT holds as they are. r²SCAN+rVV10 in our DFT code (PAW, 480 eV, dipole correction) relaxed up to 6 Å on each side of the interface, and the same atoms of each slab alone, for up to three pairs of endings. The values are those of the pair with the highest work of separation less the cost of its two cuts, which is the potential's less what the bare slabs gain in DFT. Band edges are those of the unstrained bulk crystals in HSE06, plus any spin–orbit shift from r²SCAN in VASP, lined up by the atoms' potentials in each slab's middle, and followed to the interface along any field there.", "check_against_measurements": {"summary": "The barriers were compared with published measurements on 249 pairs, whatever face was measured and with a pair's two barriers related by its measured gap, and were 0.45 eV off for electrons and 0.53 for holes (root mean square), with the largest misses on wide gaps. Their differences between two substrates under one metal beat predicting none, though for electrons only narrowly without the gaps of over 5 eV, but those between two metals on one substrate didn't: they were 0.44 eV off against 0.38, though 70% of those measured at 0.2 eV or more had the right sign. The works were compared with those of 62 pairs, mostly from liquid drops on ceramics or glass and then raised by 28% (the median by which the solid metals' calculated surface energies exceed their liquids' measured surface tensions), and were 0.76 J/m² too high on average, most of all on nitrides, SiC and diamond, and their differences were worse than predicting none (1.04 against 0.54 J/m²). The dipole is unchecked. Where two metals' barriers were calculated to differ by 0.65 eV or more, the measured difference was typically a third of that, so a ranking of metals is the calculation's, and may not hold in real contacts. The 25 electron barriers that were calculated at 0.6 eV or less, with 1.5 eV or more for holes, were 0.5 eV too low on average. About a fifth of the library was added after this comparison: most of its magnets, ordered alloys and semimetals, every crystal of over 24 atoms, and those with Pr, Nd or a noble gas. Eleven electron barriers with those metals, seven of them Cr's, were then 0.77 eV off, or 0.43 without Cr on BN, which was 2.2 eV too low. Three more were stopped unfinished.", "properties": {"electron barrier": {"bar": "missed, with an error in a change of substrate of 0.63 eV, against a bar of 0.40 and 1.31 for predicting no change", "least_change_taken_as_resolved": "0.65 eV"}, "hole barrier": {"bar": "missed, with an error in a change of substrate of 0.80 eV, against a bar of 0.40 and 1.71 for predicting no change", "least_change_taken_as_resolved": "0.8 eV"}}, "failed": {"a barrier's change between two metals on one substrate": "an error of 0.44 eV, against a bar of 0.40 and 0.38 for predicting no change", "work of separation": "an error in a change of 1.04 J/m², against a bar of 0.45 and 0.54 for predicting no change"}}, "known_limit": "Against measurements of liquid metals on crystals with a gap, this method's works of separation did worse than predicting no change. They are those of ideal, clean faces, and can be many times the measured ones, above all on diamond, SiC and nitrides.", "warnings": ["Nothing tests how far the two crystals would react in time, or whether this interface could be grown. Other faces, endings or oxygen contents can give very different values."], "caution": "Some of these results are doubtful; see the notes after them.", "substrate": {"formula": "PbTiO3", "space_group": "P4mm", "lattice_lengths_A": [3.895, 3.895, 4.133], "face": "(100)", "cells_in_the_ending": 1, "outer_planes_before_relaxing": "TiO₂, PbO at 1.9 Å", "on_the_relaxed_bare_face": "each element's outermost atom lies at a depth of 0.0 Å for O, 0.2 Å for Ti and 1.8 Å for Pb", "hse06_gap_eV": 2.86, "r2scan_rvv10_gap_without_spin_orbit_coupling_eV": 2.0, "spin_orbit_coupling_included": true, "bare_ionisation_energy_eV": 6.13, "bare_electron_affinity_eV": 3.27}, "film": {"formula": "TaRu", "space_group": "P4/mmm", "lattice_lengths_A": [3.042, 3.042, 3.378], "face": "(111)", "cells_in_the_ending": 1, "outer_planes_before_relaxing": "Ta, Ru at 0.9 Å, Ta at 1.8 Å, Ru at 2.7 Å", "on_the_relaxed_bare_face": "each element's outermost atom lies at a depth of 0.0 Å for Ta and 0.9 Å for Ru", "note": "The lattice lengths are the unstrained crystal's, and the bare levels the strained film's.", "bare_work_function_eV": 3.01}, "fit": "2 cells of TaRu(111) on 2 of PbTiO₃(100), with [1-10] along [001], in 32.2 Å² and 78 atoms; the film is strained by −2.7% and −3.9% in the plane and +4.3% along its normal", "values": {"electron_barrier_eV": 0.5, "hole_barrier_eV": 2.36, "work_of_separation_J_per_m2": 3.12, "shortest_distance_across_A": 2.09, "interface_dipole_eV": -0.76}, "standard_errors": {"electron_barrier_eV": 0.2, "hole_barrier_eV": 0.2, "interface_dipole_eV": 0.2}, "definitions": {"electron_barrier_eV": "The substrate's conduction edge less the Fermi level.", "hole_barrier_eV": "The Fermi level less the substrate's valence edge.", "work_of_separation_J_per_m2": "The energy to part the interface into two relaxed slabs, with the film still strained.", "shortest_distance_across_A": "The shortest distance between an atom of the substrate and one of the film.", "interface_dipole_eV": "How far joining raises the film's levels against the substrate's, from where a common vacuum level puts them.", "standard_errors": "Rough allowances for tied endings, a field in a slab, charge in r²SCAN's bands or a semimetal's gap on the k-mesh. They aren't statistical, and leave out the method's own error."}, "search": ["the learned potential PET-MAD, with D3's dispersion, relaxed 32 placings of 4 pairs of endings, and has a work of separation of 3.28 J/m² for this one", "PbTiO₃ ends, before relaxing and in one cell of its face, in TiO₂, PbO at 1.9 Å", "TaRu ends, before relaxing and in one cell of its face, in Ta, Ru at 0.9 Å, Ta at 1.8 Å, Ru at 2.7 Å"], "other_endings": ["in the same DFT with PbTiO₃ ending in PbO, TiO₂ at 1.9 Å, which ranks 0.61 J/m² behind: electron barrier 0.51 eV, hole barrier 2.35 eV, dipole +0.23 eV and work of separation 2.51 J/m², with a bare ionisation energy of 5.13 eV for PbTiO₃ and Ta–O nearest across (its joined cell's furthest atom, of Pb, moved 0.55 Å; less sure, for charge in r²SCAN's own bands)", "in the same DFT with TaRu ending in Ru, Ta at 0.9 Å, Ru at 1.8 Å, Ta at 2.7 Å, which ranks 0.82 J/m² behind: electron barrier 0.36 eV, hole barrier 2.50 eV, dipole +1.05 eV and work of separation 2.30 J/m², with a bare work function of 4.67 eV for TaRu and Ru–O nearest across (its joined cell's furthest atom, of O, moved 0.58 Å; less sure, for charge in r²SCAN's own bands)"], "bonding": "shortest distance across 2.09 Å (Ta–O, the film's atom first); contacts within 1.17 times their covalent radii and 0.7 Å of both atoms' shortest: Ta–O 12.4 per nm² at 2.09–2.11 Å, Ta–Ti 6.2 per nm² at 2.63–2.67 Å, Ru–Ti 6.2 per nm² at 2.89–2.97 Å", "structure": {"cell_A": [[0.0, 4.133, 0.0], [-7.791, 0.0, 0.0], [0.0, 0.0, 44.8]], "symbols": "Pb O Ti O O Pb O Ti O O Pb O Ti O O Pb O Ti O O Pb O Ti O O Pb O Ti O O Pb O Ti O O Pb O Ti O O Pb O Ti O O Pb O Ti O O Ru Ta Ru Ta Ru Ta Ru Ta Ru Ta Ru Ta Ru Ta Ru Ta Ru Ta Ru Ta Ru Ta Ru Ta Ru Ta Ru Ta", "substrate_atoms": 50, "positions_from_the_learned_potential_A": [[-3.89, 3.96, 6.79], [-1.95, 2.58, 6.78], [-1.94, 2.21, 8.63], [-1.95, 0.44, 8.64], [-3.9, 2.58, 8.66], [-3.89, 4.12, 10.66], [-1.95, 2.56, 10.63], [-1.95, 2.23, 12.57], [-1.95, 0.44, 12.57], [-3.9, 2.54, 12.57], [-3.9, 0.02, 14.51], [-1.95, 2.54, 14.51], [-1.95, 2.23, 16.46], [-1.95, 0.44, 16.46], [-3.9, 2.54, 16.46], [-3.9, 0.02, 18.41], [-1.95, 2.54, 18.41], [-1.97, 2.27, 20.36], [-1.9, 0.47, 20.4], [-3.89, 2.55, 20.36], [-4.06, 0.03, 22.23], [-1.9, 2.63, 22.3], [-2.01, 2.76, 24.33], [-1.7, 0.52, 24.3], [-3.89, 2.55, 24.33], [-7.78, 3.96, 6.79], [-5.85, 2.58, 6.78], [-5.84, 2.21, 8.63], [-5.85, 0.44, 8.64], [-0.0, 2.58, 8.66], [-7.78, 4.12, 10.66], [-5.85, 2.56, 10.63], [-5.84, 2.23, 12.57], [-5.84, 0.44, 12.57], [0.0, 2.54, 12.57], [0.0, 0.02, 14.51], [-5.84, 2.54, 14.51], [-5.84, 2.23, 16.46], [-5.84, 0.44, 16.46], [0.0, 2.54, 16.46], [0.0, 0.02, 18.41], [-5.84, 2.54, 18.41], [-5.88, 2.22, 20.34], [-5.83, 0.42, 20.37], [-7.78, 2.53, 20.37], [-0.16, 0.17, 22.2], [-5.79, 2.41, 22.3], [-5.92, 2.03, 24.25], [-5.63, 0.18, 24.31], [-7.77, 2.31, 24.34], [-2.56, 3.44, 38.02], [-1.15, 1.37, 37.44], [-3.76, 1.37, 36.32], [-2.39, 3.44, 35.53], [-1.06, 1.37, 34.58], [-3.58, 1.37, 33.59], [-2.19, 3.44, 32.68], [-0.81, 1.37, 31.73], [-3.31, 1.37, 30.71], [-1.99, 3.43, 29.87], [-0.64, 1.36, 28.94], [-3.22, 1.32, 27.8], [-1.91, 3.34, 27.2], [-4.6, 3.58, 26.01], [-6.46, 1.37, 38.02], [-5.05, 3.44, 37.44], [-7.66, 3.44, 36.32], [-6.29, 1.37, 35.53], [-4.96, 3.44, 34.58], [-7.47, 3.44, 33.59], [-6.09, 1.37, 32.68], [-4.7, 3.44, 31.73], [-7.2, 3.44, 30.72], [-5.88, 1.39, 29.87], [-4.53, 3.45, 28.95], [-7.12, 3.5, 27.81], [-5.8, 1.48, 27.21], [-0.68, 1.22, 26.0]], "relaxed_positions_A": [[-3.89, 3.96, 6.79], [-1.95, 2.58, 6.78], [-1.94, 2.21, 8.63], [-1.95, 0.44, 8.64], [-3.9, 2.58, 8.66], [-3.89, 4.12, 10.66], [-1.95, 2.56, 10.63], [-1.95, 2.23, 12.57], [-1.95, 0.44, 12.57], [-3.9, 2.54, 12.57], [-3.9, 0.02, 14.51], [-1.95, 2.54, 14.51], [-1.95, 2.23, 16.46], [-1.95, 0.44, 16.46], [-3.9, 2.54, 16.46], [-3.9, 0.02, 18.41], [-1.95, 2.54, 18.41], [-1.96, 2.27, 20.39], [-1.91, 0.47, 20.4], [-3.89, 2.55, 20.35], [-4.01, 0.02, 22.24], [-1.93, 2.64, 22.3], [-1.99, 2.76, 24.35], [-1.67, 0.52, 24.32], [-3.88, 2.55, 24.32], [-7.78, 3.96, 6.79], [-5.85, 2.58, 6.78], [-5.84, 2.21, 8.63], [-5.85, 0.44, 8.64], [-0.0, 2.58, 8.66], [-7.78, 4.12, 10.66], [-5.85, 2.56, 10.63], [-5.84, 2.23, 12.57], [-5.84, 0.44, 12.57], [0.0, 2.54, 12.57], [0.0, 0.02, 14.51], [-5.84, 2.54, 14.51], [-5.84, 2.23, 16.46], [-5.84, 0.44, 16.46], [0.0, 2.54, 16.46], [0.0, 0.02, 18.41], [-5.84, 2.54, 18.41], [-5.86, 2.22, 20.37], [-5.83, 0.42, 20.36], [-7.79, 2.55, 20.36], [-0.09, 0.11, 22.23], [-5.82, 2.42, 22.29], [-5.9, 2.04, 24.28], [-5.6, 0.18, 24.33], [-7.76, 2.32, 24.33], [-2.53, 3.43, 38.02], [-1.12, 1.36, 37.44], [-3.73, 1.36, 36.33], [-2.36, 3.43, 35.53], [-1.03, 1.36, 34.58], [-3.55, 1.36, 33.6], [-2.16, 3.43, 32.68], [-0.77, 1.36, 31.73], [-3.27, 1.36, 30.7], [-1.96, 3.42, 29.85], [-0.63, 1.35, 28.91], [-3.26, 1.32, 27.82], [-1.96, 3.33, 27.18], [-4.57, 3.58, 26.01], [-6.43, 1.37, 38.02], [-5.02, 3.43, 37.44], [-7.62, 3.43, 36.33], [-6.25, 1.36, 35.53], [-4.93, 3.43, 34.58], [-7.44, 3.43, 33.6], [-6.06, 1.36, 32.68], [-4.67, 3.43, 31.73], [-7.17, 3.43, 30.69], [-5.86, 1.37, 29.85], [-4.52, 3.44, 28.92], [-7.16, 3.48, 27.82], [-5.84, 1.46, 27.19], [-0.65, 1.21, 26.0]], "largest_force_eV_per_A": 0.075}, "notes_on_the_results": {"warnings": ["The Fermi level has reached r²SCAN's own conduction band, whose carriers hold it back, so the barriers are less sure. The edges are read just behind the relaxed atoms."]}, "run_times": ["structure search with the learned potential PET-MAD and D3 (78 atoms): 150 s on 16 vCPUs (Intel Xeon).", "r²SCAN+rVV10 potentials and edges of a bulk crystal in our DFT code (5 atoms): 4 s on 16 vCPUs (AMD EPYC).", "HSE06 band edges of a bulk crystal in our DFT code (5 atoms): 10 s on 16 vCPUs (AMD EPYC).", "r²SCAN+rVV10 relaxation of a slab in our DFT code, 7 runs (28 to 78 atoms): 20 to 1,932 s each on 16 vCPUs (AMD EPYC, Intel Xeon).", "r²SCAN+rVV10 single point of a slab in our DFT code, 7 runs (28 to 78 atoms): 38 to 159 s each on 16 vCPUs (AMD EPYC)."]}